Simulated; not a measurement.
{"film": "amorphous In–Ga–Zn oxide (In:Ga:Zn = 10:1:1)", "defect": "one added F", "series": "Added F atoms in amorphous In–Ga–Zn oxide (In:Ga:Zn = 10:1:1), from site to site", "method": "Plane-wave PAW DFT in our DFT code, at the one k-point (¼, ¼, ¼) and at the film's own fixed lattice. r²SCAN found the structures, with the middle of a smooth cutoff at 330 eV in the searches and then at 540 eV. HSE06, DD-PBE0 and HISS are single points at those structures, at 510 eV. DD-PBE0 has 1/ε∞ = 0.25 of exact exchange, by the film's calculated ε∞, and HISS is a double range-separated hybrid. An even number of electrons was relaxed without spin, and then tested for a lower magnetic state in r²SCAN, but not in the hybrids. \"HSE06, relaxed\" is no single point, but has each structure converged again in HSE06. At each charge DFT relaxed starting structures about the site. Where a first round of those gave a form of the wanted sort, with an even number of electrons, a learned potential proposed more. The lowest form of that sort was taken, which needn't be the lowest in the cell. Where hops were searched, it then settled, step by step, into any lower minimum that it reaches with its charge kept, either over less than 0.2 eV or, if that minimum is no hop away, by a way no higher than its lowest hop. The film wasn't annealed about it. Only the ion F⁻ was searched, between the film's atoms or in the place of an O that it pushes out. The first starts lay within about 3.5 Å of the chosen O, and were followed wherever they relaxed to. A hop moves the defect by over 1.5 Å, or changes which anions are bonded to each other. It keeps its charge all the way, and in r²SCAN has a barrier back of at least 0.15 eV. Ways on which the charge leaves for a band weren't aimed at, and don't count. A move of under 2.5 Å counts only if the ion both loses a metal and gains one. Changing places with an O was hardly searched. A hop may only cross the void that it's in, and leaving that can take several times as much, so the lowest doesn't show how mobile it is. A hop's barrier is r²SCAN's highest saddle over the start, with no zero-point energy or correction for images. Where it has several, those within 0.1 eV of that one were tested too, and some lower ones, as where its prefactor is large. Its rate adds the waiting time over any of them that lengthens the wait by a quarter or more in some method. An untested one may still be the slowest. A rate is along that one way, and counts no time in any minimum but the start. A hop's end may fall further. A single hop may be undone, so these aren't the activation energies of diffusion. Climbing-image nudged elastic bands (NEBs) ran towards the likeliest neighbouring minima. A saddle was sought at each hump, and any that converged was relaxed down both sides, until saddles, or NEBs with no hump, joined the two ends, or a few rounds had run. The lowest hops found are given, with each sort of end in turn. Rates are from harmonic transition-state theory with quantum modes and no thermal expansion, times Skodje and Truhlar's tunnelling factor for a parabolic barrier. A prefactor is one saddle's rate divided by exp(−barrier/kT), so it includes the zero-point energy, which the barrier leaves out. Every method's rate has r²SCAN's prefactor, in which any other mode within 15 cm⁻¹ of zero counts as 15. The modes are the whole cell's, at the lower cutoff. Structures and charges are r²SCAN's. A way that was still unjoined after a few rounds of NEBs was dropped, unless those put it under every joined hop, in which case more were run. In, Ga and Zn count as bonded to O, F or N within 2.65, 2.35 and 2.5 Å, and to Cl within 0.35 more. Two anions are bonded within 2.1 Å, or 2.3 with Cl. A metal's count of O leaves out an added O₂. Its bond to O is broken or made if it passes that length by 0.15 Å on both sides.", "film's_making": "The film is modelled by 7 cubic, periodic and stoichiometric cells of 177 atoms, with no surface and no hydrogen of their own. A learned potential cooled each from a melt, at 30 K/ps from 1,900 to 700 K, at no pressure. Most compositions were cooled more slowly, but those like this one then tend to crystallise. 1 more of this film's cells was dropped for beginning to crystallise. r²SCAN relaxed the cells to zero pressure, though a cube keeps a shear stress of about 1 GPa, and aged them: it put a vacancy (neutral, and +2) or a proton at each O, or a hydride beside each metal atom, relaxed, undid that and relaxed again, and kept any form that was over 0.04 eV lower with no O–O or metal–metal bond. A wider search can still find lower ones. A sputtered or ALD film isn't made so, and its structure may differ.", "known_errors": "At 14 sites of seven such defects in two compositions, r²SCAN's search was repeated with about twice the starts and paths. Two, of F and Cl in an O's place, found lower starts and hadn't ended. Of the others' 14 lowest barriers, eight stayed within 0.05 eV, and six fell, by 3 to 23%, so a lower hop is often missed. Converged again in cells four times as large, in r²SCAN at the lower cutoff, 13 barriers moved by 0.06 eV (root mean square; 4% of their mean), and one of them by about 20%. Another, which moves 26 atoms, didn't converge there. At the same structures, 94 r²SCAN barriers, none of them O₂'s, differed in VASP by 0.05 eV (root mean square; 4% of their mean), and the oxide ion's by 9%. Against the RPA at the same structures, 131 barriers of F, Cl, N₂ and the oxide ion differed by 8% in r²SCAN, 4% in HSE06, 5% in DD-PBE0 and 14% in HISS (root mean squares, over their mean of 1.3 eV). These defects' prefactors weren't tested, and nor was the harmonic approximation.", "lab_check": "We know of no measured barrier or rate that is surely this defect's, so these values are unchecked.", "cell": {"atoms": "In60 Ga6 Zn6 O105", "side_Å": 13.43, "film's_density_g/cm³": 6.57}, "site": "cell 7, site 153, an O that was chosen at random, apart from its cell's others, though its defect then led to a lower form of the cell", "charges": [{"charge": "−1", "start": {"it_is": "a fluoride ion", "its_anions": [{"atom": "F", "its_metals_(and_how_many_O_each_has)": "In at 2.18 Å (4 O), In at 2.23 Å (5 O), In at 2.31 Å (5 O)", "Bader_charge_e": -0.8}]}, "search": "21 relaxations at neighbouring places, 34 NEBs and 25 saddles, some of which may be the same", "hops": [{"hop": "F moves to another place", "its_move_Å": 2.38, "its_metals": {"kept": "In2", "lost": "In", "gained": "In"}, "saddles_on_the_way": 1, "film's_change": {"furthest_move": "F by 2.38 Å", "move_over_0.5_Å": "1 F, 6 O, 4 In and 1 Zn", "bonds_broken": "5 In–O and 1 Zn–O", "bonds_made": "4 In–O and 1 Zn–O"}, "saddle": {"its_unstable_mode_moves_most": "In", "its_anions": [{"atom": "F", "its_metals_(and_how_many_O_each_has)": "In at 2.09 Å (5 O), In at 2.23 Å (5 O)", "Bader_charge_e": -0.79}], "moving_O's_metals": "Zn at 2.02 Å (5 O), In at 2.07 Å (5 O), In at 2.41 Å (6 O), In at 2.65 Å (6 O)", "atoms_within_3.5_Å_of_the_moving_O_xyz": "O 0.00 0.00 0.00; Zn 1.66 0.30 -1.10; In -0.59 -1.96 0.30; In -0.50 2.35 -0.19; In 1.50 0.42 2.14; O 2.60 -0.54 0.61; O 0.56 1.75 -2.12; O 0.89 2.27 1.48; O -0.33 -0.27 2.94; O -2.27 1.85 -1.14; O -2.47 -1.58 1.32; In -1.32 0.93 -2.80; O -1.91 -1.00 -2.55; O 0.83 -2.72 1.87", "imaginary_wavenumber_cm⁻¹": 61}, "end": {"it_is": "a fluoride ion", "its_anions": [{"atom": "F", "its_metals_(and_how_many_O_each_has)": "In at 2.14 Å (5 O), In at 2.29 Å (5 O), In at 2.56 Å (5 O)", "Bader_charge_e": -0.8}]}, "end_over_the_start_eV": {"r²SCAN": 0.17, "HSE06": 0.05, "DD-PBE0": 0.05, "HISS": -0.03}, "barrier_eV": {"r²SCAN": 0.42, "HSE06": 0.29, "DD-PBE0": 0.29, "HISS": 0.21}, "barrier's_range_across_methods": {"eV": 0.21, "percent_of_their_mean": 70}, "zero-point_change_eV": 0.04, "rates": {"100 °C": {"prefactor_THz": 0.98, "log10_of_the_rate_per_second": {"r²SCAN": 6.3, "HSE06": 8.1, "DD-PBE0": 8.1, "HISS": 9.2}, "range_in_decades": 2.8}, "250 °C": {"prefactor_THz": 1.2, "log10_of_the_rate_per_second": {"r²SCAN": 8.0, "HSE06": 9.3, "DD-PBE0": 9.3, "HISS": 10.1}, "range_in_decades": 2.0}, "400 °C": {"prefactor_THz": 1.3, "log10_of_the_rate_per_second": {"r²SCAN": 9.0, "HSE06": 10.0, "DD-PBE0": 9.9, "HISS": 10.5}, "range_in_decades": 1.6}}}, {"hop": "F moves to another place", "its_move_Å": 4.48, "its_metals": {"kept": "In", "lost": "In2", "gained": "In2"}, "saddles_on_the_way": 1, "film's_change": {"furthest_move": "F by 4.48 Å", "move_over_0.5_Å": "1 F, 4 O and 1 In", "bonds_broken": "4 In–O", "bonds_made": "3 In–O"}, "saddle": {"its_unstable_mode_moves_most": "F", "its_anions": [{"atom": "F", "its_metals_(and_how_many_O_each_has)": "In at 2.14 Å (4 O), In at 2.29 Å (5 O), In at 2.38 Å (5 O)", "Bader_charge_e": -0.81}], "atoms_within_3.5_Å_of_the_moving_F_xyz": "F 0.00 0.00 0.00; In -0.02 0.53 -2.08; In -2.03 0.70 0.79; In 1.44 -1.88 0.19; O 1.77 -0.55 -1.66; O -1.83 1.22 -1.27; O 2.23 -0.28 1.25; O -0.71 0.57 2.46; Ga 1.15 0.79 2.28; O -2.17 -1.38 0.74; O 0.15 -2.91 1.44; In -0.99 -1.63 2.64; In 3.18 0.52 -0.50", "imaginary_wavenumber_cm⁻¹": 86}, "end": {"it_is": "a fluoride ion", "its_anions": [{"atom": "F", "its_metals_(and_how_many_O_each_has)": "In at 2.25 Å (4 O), In at 2.27 Å (5 O), In at 2.35 Å (5 O)", "Bader_charge_e": -0.8}]}, "end_over_the_start_eV": {"r²SCAN": 0.6, "HSE06": 0.55, "DD-PBE0": 0.55, "HISS": 0.55}, "barrier_eV": {"r²SCAN": 1.77, "HSE06": 1.85, "DD-PBE0": 1.85, "HISS": 2.04}, "barrier's_range_across_methods": {"eV": 0.27, "percent_of_their_mean": 14}, "zero-point_change_eV": -0.02, "rates": {"100 °C": {"prefactor_THz": 7.3, "log10_of_the_rate_per_second": {"r²SCAN": -11.1, "HSE06": -12.1, "DD-PBE0": -12.1, "HISS": -14.7}, "range_in_decades": 3.7}, "250 °C": {"prefactor_THz": 6.7, "log10_of_the_rate_per_second": {"r²SCAN": -4.2, "HSE06": -5.0, "DD-PBE0": -5.0, "HISS": -6.8}, "range_in_decades": 2.6}, "400 °C": {"prefactor_THz": 6.5, "log10_of_the_rate_per_second": {"r²SCAN": -0.4, "HSE06": -1.0, "DD-PBE0": -1.0, "HISS": -2.5}, "range_in_decades": 2.0}}, "notes": ["At the end, relaxing in HSE06 led to another structure, with a move of 0.5 Å, so that has no value."]}], "barriers_of_the_other_hops_that_were_found,_in_r²SCAN_at_the_lower_cutoff_eV": [2.15, 2.21, 2.31, 2.46], "notes": ["At the start, relaxing in HSE06 led to another structure, with a move of 0.5 Å, so that has no value."]}], "note_on_the_runs": "A run of rough relaxations has up to four, with the time of all and the steps of the longest.", "run_times": ["rough r²SCAN relaxations of a search, in our DFT code, 12 runs (178 atoms): 339 to 3,011 s each on 4 vCPUs (AMD EPYC, AMD EPYC 9755, Intel Xeon).", "rough r²SCAN bands, with their saddles and descents, in our DFT code, 68 runs (178 atoms): 245 to 11,619 s each on 4 vCPUs (AMD EPYC, AMD EPYC 9755, Intel Xeon).", "r²SCAN saddle search and single point, in our DFT code, 2 runs (178 atoms): 335 to 339 s each on 8 vCPUs (Intel Xeon).", "single points in HSE06, DD-PBE0, HISS, with the search for lower states, in our DFT code, 4 runs (178 atoms): 41 to 56 s each on one H100.", "HSE06 saddle search and single point, in our DFT code, 2 runs (178 atoms): 43 to 80 s each on one H100.", "r²SCAN relaxation and single point, in our DFT code, 2 runs (178 atoms): 294 to 372 s each on 8 vCPUs (Intel Xeon).", "HSE06 relaxation and single point, in our DFT code, 2 runs (178 atoms): 27 to 39 s each on one H100.", "the whole cell's rough r²SCAN force constants, by finite differences, in our DFT code, 3 runs (178 atoms): 244 to 291 s each on one H100."]}